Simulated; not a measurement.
{"title": "Ordered monolayers of R–C≡CH (R = octadecyl) on bare Au(111)", "method": "Plane-wave PAW DFT in VASP 6.6.1, at 0 K with no vibrations. rev-vdW-DF2 relaxed the structures, and r²SCAN+rVV10, optB88-vdW and BEEF-vdW are single points on those. The three vdW-DFs use VASP's recommended PAW datasets at 500 eV, and r²SCAN+rVV10 harder ones at 600 eV. The single points have real-space projectors, a dipole correction and on a metal a finer mesh of k-points than the relaxations. Smearing is Gaussian, of 0.15 eV on a metal and otherwise 0.03, and energies are extrapolated to none. At each density, rigid molecules with extended chains were packed from random starts, the learned potential PET-MAD-S with D3 relaxed and varied the best of those, and DFT relaxed the lowest few. The free molecule is the lowest of up to four conformers, with its chain extended.", "known_errors": "This kind of calculation missed our marks against measured monolayers, each of which was compared at its measured density, or else at the one with the lowest energy per molecule. For 33 layers the change of work function was off by 0.5 to 0.6 eV (69 to 87%, by the functional), mostly too negative, which is about as poor as guessing one value. Only 8 of those were measured from a clean face, and there rev-vdW-DF2 was off by 0.4 eV (56%). The tilts of 22 were off by 23° (109%), mostly too large. The thicknesses of 13 were off by 18%, and the densities of 18 by 19%, both mostly too small. The energies are unchecked. A second, harder search of 55 random layers found a packing over 0.1 eV lower for 3 of them, by up to 0.3 eV (16%). It moved their changes of work function, which depend strongly on the packing, by about 0.14 eV (12%) on average, and by up to 1.6 eV. Finer k-points moved 16 layers' energies by at most 0.02 eV (0.3% on average). The layer is a perfect crystal with at most three molecules in its cell, on a flat face. So small a cell can space the heads unevenly, which overstates a layer's crowding. A real layer has disordered chains, domains and pinholes, and may rebuild the face, as thiolates do on Cu, Ag and Au by binding adatoms. The search started from the stated form of the head, with acidic protons free to move, so another form may be lower. No barrier to forming the layer, or to its falling apart, was calculated. The energies leave out the entropy that a gas loses on binding, and any solvent, so they don't by themselves say which density forms. ", "face": {"name": "bare Au(111)", "made": "The slab was cut from the bulk crystal, with 4 atomic layers. The lowest 2 are held at the bulk's places. It keeps the lattice constants of r²SCAN+rVV10, and was relaxed again in each layer's own cell.", "caveat": "The slab lacks the real face's herringbone reconstruction."}, "molecule": {"formula": "C₂₀H₃₈", "smiles": "C#CCCCCCCCCCCCCCCCCCC", "R": "octadecyl"}, "equation": "R–C≡CH → RCC* + ½ H₂", "notation": "* marks what is on the face, and a negative energy is downhill from the clean face and the gas. A tilt is from the face's normal, and the thickness runs from the clean face's highest atom to each molecule's highest, both other than H, and is averaged over the cell's molecules. The change of work function is that of the vacuum level over the face, against that under the slab.", "layers": [{"molecules_per_nm²": 5.49, "area_per_molecule_Å²": 18.2, "molecules_in_the_cell": 2, "k_points": "6×9", "energy_of_the_equation_per_molecule_eV": {"rev-vdW-DF2": -1.27, "r²SCAN+rVV10": -1.35, "optB88-vdW": -1.83, "BEEF-vdW": -0.45}, "energy_per_area_in_rev-vdW-DF2_eV_per_nm²": -7.0, "change_of_work_function_eV": {"rev-vdW-DF2": -2.22, "r²SCAN+rVV10": -2.18, "optB88-vdW": -2.17, "BEEF-vdW": -2.01}, "work_function_of_the_clean_slab_eV": {"rev-vdW-DF2": 5.47, "r²SCAN+rVV10": 5.28, "optB88-vdW": 5.49, "BEEF-vdW": 5.37}, "tilt_of_each_tail_degrees": [20, 19], "thickness_Å": 24.2, "gauche_bonds_within_the_cell's_tails": 0, "each_molecule's_bonds_to_the_face_Å": ["C–Au 2.17, C–Au 2.21, C–Au 2.32", "C–Au 2.05, C–Au 2.47"], "packings_relaxed_with_the_potential": 80, "DFT's_other_packings_above_it_eV_per_molecule": [0.01, 0.22]}, {"molecules_per_nm²": 4.58, "area_per_molecule_Å²": 21.8, "molecules_in_the_cell": 1, "k_points": "9×9", "energy_of_the_equation_per_molecule_eV": {"rev-vdW-DF2": -1.29, "r²SCAN+rVV10": -1.38, "optB88-vdW": -1.84, "BEEF-vdW": -0.45}, "energy_per_area_in_rev-vdW-DF2_eV_per_nm²": -5.9, "change_of_work_function_eV": {"rev-vdW-DF2": -2.19, "r²SCAN+rVV10": -2.16, "optB88-vdW": -2.15, "BEEF-vdW": -2.0}, "work_function_of_the_clean_slab_eV": {"rev-vdW-DF2": 5.44, "r²SCAN+rVV10": 5.25, "optB88-vdW": 5.46, "BEEF-vdW": 5.33}, "tilt_of_each_tail_degrees": [39], "thickness_Å": 20.3, "gauche_bonds_within_the_cell's_tails": 0, "each_molecule's_bonds_to_the_face_Å": ["C–Au 2.10, C–Au 2.32, C–Au 2.41"], "packings_relaxed_with_the_potential": 59, "DFT's_other_packings_above_it_eV_per_molecule": [0.04, 0.06]}, {"molecules_per_nm²": 3.92, "area_per_molecule_Å²": 25.5, "molecules_in_the_cell": 2, "k_points": "4×9", "energy_of_the_equation_per_molecule_eV": {"rev-vdW-DF2": -1.26, "r²SCAN+rVV10": -1.39, "optB88-vdW": -1.81, "BEEF-vdW": -0.31}, "energy_per_area_in_rev-vdW-DF2_eV_per_nm²": -4.9, "change_of_work_function_eV": {"rev-vdW-DF2": -1.92, "r²SCAN+rVV10": -1.9, "optB88-vdW": -1.89, "BEEF-vdW": -1.76}, "work_function_of_the_clean_slab_eV": {"rev-vdW-DF2": 5.49, "r²SCAN+rVV10": 5.3, "optB88-vdW": 5.51, "BEEF-vdW": 5.39}, "tilt_of_each_tail_degrees": [50, 49], "thickness_Å": 17.4, "gauche_bonds_within_the_cell's_tails": 0, "each_molecule's_bonds_to_the_face_Å": ["C–Au 2.10, C–Au 2.25, C–Au 2.42", "C–Au 2.11, C–Au 2.28, C–Au 2.46"], "packings_relaxed_with_the_potential": 80, "DFT's_other_packings_above_it_eV_per_molecule": [0.04, 0.06]}], "between_the_densities": {"molecules_per_nm²_with_the_lowest_energy_per_molecule": {"rev-vdW-DF2": 4.58, "r²SCAN+rVV10": 3.92, "optB88-vdW": 4.58, "BEEF-vdW": 5.49}, "one_density_is_within_0.05_eV_of_the_lowest_in_every_method": true, "energy_of_each_added_molecule_eV": {"from 3.92 to 4.58 per nm²": {"rev-vdW-DF2": -1.5, "r²SCAN+rVV10": -1.3, "optB88-vdW": -2.0, "BEEF-vdW": -1.3}, "from 4.58 to 5.49 per nm²": {"rev-vdW-DF2": -1.2, "r²SCAN+rVV10": -1.2, "optB88-vdW": -1.7, "BEEF-vdW": -0.5}}, "note": "An added molecule's energy is a small difference between two layers, which magnifies their errors several times."}, "structure_of_one_layer": {"molecules_per_nm²": 4.58, "cell_Å": [[-0.0, 5.022, 0.0], [-4.349, -2.511, 0.0], [0.0, 0.0, 54.0]], "atoms_Å": ["Au -2.90 1.67 1.00 held", "Au -1.45 0.84 3.37 held", "Au -0.01 0.02 5.75", "Au -2.88 1.73 8.09", "Au -1.45 -0.84 1.00 held", "Au 0.00 3.35 3.37 held", "Au -2.88 -0.02 5.79", "Au -1.56 -0.78 8.25", "Au 0.00 1.67 1.00 held", "Au -2.90 -1.67 3.37 held", "Au -1.46 2.51 5.73", "Au -0.05 1.63 8.16", "C -0.21 3.42 9.62", "C 0.44 3.32 10.68", "C 1.30 3.22 11.84", "C 1.66 4.59 12.44", "C 2.46 4.45 13.74", "C 2.80 5.79 14.38", "C 3.56 5.65 15.70", "C 3.89 6.98 16.36", "C 4.63 6.83 17.70", "C 4.97 8.16 18.36", "C 5.69 8.01 19.70", "C 6.03 9.34 20.36", "C 6.75 9.18 21.70", "C 7.09 10.51 22.37", "C 7.81 10.35 23.71", "C 8.15 11.67 24.39", "C 8.86 11.50 25.73", "C 9.20 12.82 26.42", "C 9.89 12.63 27.78", "C 10.21 13.95 28.47", "H 2.22 2.68 11.55", "H 0.81 2.60 12.62", "H 2.24 5.16 11.69", "H 0.73 5.16 12.62", "H 3.39 3.89 13.54", "H 1.88 3.84 14.46", "H 1.86 6.36 14.56", "H 3.39 6.41 13.68", "H 4.49 5.08 15.53", "H 2.96 5.03 16.40", "H 4.51 7.59 15.67", "H 2.96 7.56 16.52", "H 5.56 6.25 17.54", "H 4.01 6.22 18.39", "H 4.04 8.74 18.51", "H 5.59 8.77 17.67", "H 5.06 7.40 20.38", "H 6.62 7.42 19.55", "H 5.10 9.92 20.51", "H 6.66 9.94 19.68", "H 7.68 8.59 21.56", "H 6.12 8.58 22.39", "H 6.16 11.10 22.52", "H 7.72 11.11 21.69", "H 7.17 9.74 24.39", "H 8.73 9.76 23.57", "H 8.79 12.28 23.71", "H 7.22 12.26 24.53", "H 8.22 10.89 26.40", "H 9.79 10.91 25.58", "H 9.84 13.43 25.76", "H 8.27 13.41 26.56", "H 10.82 12.05 27.63", "H 9.24 12.01 28.43", "H 10.86 14.58 27.85", "H 9.29 14.53 28.67", "H 10.72 13.79 29.44"]}, "run_times": ["rev-vdW-DF2 relaxation of a molecule in VASP, with the learned potential PET-MAD-S choosing the steps (58 atoms): 592 s on 32 vCPUs (AMD EPYC).", "single points of a molecule in VASP, in rev-vdW-DF2, optB88-vdW, BEEF-vdW (58 atoms): 453 s on 32 vCPUs (Intel Xeon).", "single points of a molecule in VASP, in r²SCAN+rVV10 (58 atoms): 410 s on 32 vCPUs (AMD EPYC).", "rev-vdW-DF2 relaxation of a molecule in VASP, with the learned potential PET-MAD-S choosing the steps (2 atoms): 160 s on 8 vCPUs (AMD EPYC).", "single points of a molecule in VASP, in rev-vdW-DF2, optB88-vdW, BEEF-vdW (2 atoms): 206 s on 8 vCPUs (AMD EPYC).", "single points of a molecule in VASP, in r²SCAN+rVV10 (2 atoms): 183 s on 8 vCPUs (AMD EPYC).", "search over packings with the learned potential PET-MAD-S and D3, 2 runs (134 to 142 atoms): 763 to 921 s each on 32 vCPUs (AMD EPYC).", "rev-vdW-DF2 relaxation in VASP, with the learned potential PET-MAD-S choosing the steps, 11 runs (69 to 142 atoms): 2,113 to 36,174 s each on 32 vCPUs (AMD EPYC, Intel Xeon).", "rev-vdW-DF2 relaxation in VASP, with the learned potential PET-MAD-S choosing the steps, 7 runs (12 to 28 atoms): 574 to 1,959 s each on 16 vCPUs (AMD EPYC).", "single points in VASP, in rev-vdW-DF2, optB88-vdW, BEEF-vdW, 4 runs (69 to 142 atoms): 1,319 to 4,382 s each on 32 vCPUs (AMD EPYC).", "single points in VASP, in r²SCAN+rVV10, 6 runs (12 to 142 atoms): 2,085 to 9,665 s each on 32 vCPUs (AMD EPYC, Intel Xeon).", "single points in VASP, in rev-vdW-DF2, with spin, 3 runs (69 to 142 atoms): 1,285 to 7,324 s each on 32 vCPUs (AMD EPYC).", "single points in VASP, in rev-vdW-DF2, optB88-vdW, BEEF-vdW, 4 runs (12 to 28 atoms): 1,231 to 4,192 s each on 16 vCPUs (AMD EPYC, Intel Xeon).", "search over packings with the learned potential PET-MAD-S and D3 (69 atoms): 192 s on 16 vCPUs (AMD EPYC)."]}